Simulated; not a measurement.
{"material": "P6/mmm YCu₅(0001) on P-4m2 InGaAs₂(001) [zincblende (100)]", "family": "metals on semiconductors and insulators", "design": {"substrate": "InGaAs2", "film": "YCu5", "fit": 1}, "method": "One abrupt interface between two stoichiometric slabs in vacuum, at 0 K, with the film strained to the substrate. Indices are on the axes of each space group's standard setting. Each crystal was relaxed beforehand in r²SCAN+rVV10 in VASP. The learned potential PET-MAD ranked its faces and endings, and with D3 chose the arrangement, and but for magnetic metals and some other magnets set the film's thinning and inner displacements and each slab's far face, which DFT holds as they are. r²SCAN+rVV10 in our DFT code (PAW, 480 eV, dipole correction) relaxed up to 6 Å on each side of the interface, and the same atoms of each slab alone, for up to three pairs of endings. The values are those of the pair with the highest work of separation less the cost of its two cuts, which is the potential's less what the bare slabs gain in DFT. Band edges are those of the unstrained bulk crystals in HSE06, plus any spin–orbit shift from r²SCAN in VASP, lined up by the atoms' potentials in each slab's middle, and followed to the interface along any field there.", "check_against_measurements": {"summary": "The barriers were compared with published measurements on 249 pairs, whatever face was measured and with a pair's two barriers related by its measured gap, and were 0.45 eV off for electrons and 0.53 for holes (root mean square), with the largest misses on wide gaps. Their differences between two substrates under one metal beat predicting none, though for electrons only narrowly without the gaps of over 5 eV, but those between two metals on one substrate didn't: they were 0.44 eV off against 0.38, though 70% of those measured at 0.2 eV or more had the right sign. The works were compared with those of 62 pairs, mostly from liquid drops on ceramics or glass and then raised by 28% (the median by which the solid metals' calculated surface energies exceed their liquids' measured surface tensions), and were 0.76 J/m² too high on average, most of all on nitrides, SiC and diamond, and their differences were worse than predicting none (1.04 against 0.54 J/m²). The dipole is unchecked. Where two metals' barriers were calculated to differ by 0.65 eV or more, the measured difference was typically a third of that, so a ranking of metals is the calculation's, and may not hold in real contacts. The 25 electron barriers that were calculated at 0.6 eV or less, with 1.5 eV or more for holes, were 0.5 eV too low on average. About a fifth of the library was added after this comparison: most of its magnets, ordered alloys and semimetals, every crystal of over 24 atoms, and those with Pr, Nd or a noble gas. Eleven electron barriers with those metals, seven of them Cr's, were then 0.77 eV off, or 0.43 without Cr on BN, which was 2.2 eV too low. Three more were stopped unfinished.", "properties": {"electron barrier": {"bar": "missed, with an error in a change of substrate of 0.63 eV, against a bar of 0.40 and 1.31 for predicting no change", "least_change_taken_as_resolved": "0.65 eV"}, "hole barrier": {"bar": "missed, with an error in a change of substrate of 0.80 eV, against a bar of 0.40 and 1.71 for predicting no change", "least_change_taken_as_resolved": "0.8 eV"}}, "failed": {"a barrier's change between two metals on one substrate": "an error of 0.44 eV, against a bar of 0.40 and 0.38 for predicting no change", "work of separation": "an error in a change of 1.04 J/m², against a bar of 0.45 and 0.54 for predicting no change"}}, "warnings": ["Under this face, InGaAs₂'s ordered cell has planes with unlike shares of In and Ga, where a random alloy's are alike. So its bare levels and the values belong to this ordering and ending, and needn't be the alloy's.", "InGaAs₂ is a small ordered cell, which stands for a crystal whose mixed atoms are usually disordered. Its gap and band edges may differ from a random one's by a few tenths of an eV.", "Nothing tests how far the two crystals would react in time, or whether this interface could be grown. Other faces, endings or oxygen contents can give very different values."], "caution": "Some of these results are doubtful; see the notes after them.", "substrate": {"formula": "InGaAs2", "space_group": "P-4m2", "lattice_lengths_A": [4.129, 4.129, 5.929], "face": "(001)", "cells_in_the_ending": 2, "outer_planes_before_relaxing": "Ga, As₂ at 1.4 Å, In₂ at 3.0 Å", "on_the_relaxed_bare_face": "each element's outermost atom lies at a depth of 0.0 Å for Ga, 0.0 Å for As and 1.7 Å for In", "hse06_gap_eV": 0.56, "r2scan_rvv10_gap_without_spin_orbit_coupling_eV": 0.33, "spin_orbit_coupling_included": true, "bare_ionisation_energy_eV": 4.89, "bare_electron_affinity_eV": 4.33}, "film": {"formula": "YCu5", "space_group": "P6/mmm", "lattice_lengths_A": [4.995, 4.995, 4.01], "face": "(0001)", "cells_in_the_ending": 1, "outer_planes_before_relaxing": "YCu₂, Cu₃ at 2.0 Å", "on_the_relaxed_bare_face": "each element's outermost atom lies at a depth of 0.0 Å for Cu and 0.1 Å for Y", "note": "The lattice lengths are the unstrained crystal's, and the bare levels the strained film's.", "bare_work_function_eV": 4.2}, "fit": "5 cells of YCu₅(0001) on 6 of InGaAs₂(001), with [1-100] along [010], in 102.3 Å² and 186 atoms; the film is strained by −0.8% and −4.5% in the plane and +2.3% along its normal", "values": {"electron_barrier_eV": 0.37, "hole_barrier_eV": 0.19, "work_of_separation_J_per_m2": 1.85, "shortest_distance_across_A": 2.34, "interface_dipole_eV": -0.5}, "standard_errors": {}, "definitions": {"electron_barrier_eV": "The substrate's conduction edge less the Fermi level.", "hole_barrier_eV": "The Fermi level less the substrate's valence edge.", "work_of_separation_J_per_m2": "The energy to part the interface into two relaxed slabs, with the film still strained.", "shortest_distance_across_A": "The shortest distance between an atom of the substrate and one of the film.", "interface_dipole_eV": "How far joining raises the film's levels against the substrate's, from where a common vacuum level puts them."}, "search": ["the learned potential PET-MAD, with D3's dispersion, relaxed 32 placings of 4 pairs of endings, and has a work of separation of 2.14 J/m² for this one", "InGaAs₂(001) is made neutral by a partly filled outer plane, and ends, before relaxing and in 2 cells of its face, in Ga, As₂ at 1.4 Å, In₂ at 3.0 Å", "YCu₅ ends, before relaxing and in one cell of its face, in YCu₂, Cu₃ at 2.0 Å", "InGaAs₂'s indices are on its ordered cell's axes, and its (001) is the (100) face of its parent zincblende"], "other_endings": ["in the same DFT with InGaAs₂ ending in In, As₂ at 1.6 Å, Ga₂ at 3.0 Å, which ranks 0.16 J/m² behind: electron barrier 0.10 eV, hole barrier 0.46 eV, dipole +0.13 eV and work of separation 1.74 J/m², with a bare ionisation energy of 4.53 eV for InGaAs₂ and Cu–As nearest across (its joined cell's furthest atom, of As, moved 2.41 Å; less sure, for charge in r²SCAN's own bands, a rearranged joined cell and the start of a reaction or of mixing)", "in the same DFT with YCu₅ ending in Cu₃, YCu₂ at 2.0 Å, which ranks 0.20 J/m² behind: electron barrier 0.02 eV, hole barrier 0.54 eV, dipole +0.29 eV and work of separation 1.67 J/m², with a bare work function of 4.64 eV for YCu₅ and Cu–Ga nearest across (its joined cell's furthest atom, of Ga, moved 1.23 Å; less sure, for charge in r²SCAN's own bands, a rearranged joined cell and a rearranged bare slab)"], "bonding": "shortest distance across 2.34 Å (Cu–Ga, the film's atom first); contacts within 1.17 times their covalent radii and 0.7 Å of both atoms' shortest: Cu–Ga 4.9 per nm² at 2.34–2.66 Å, Cu–As 9.8 per nm² at 2.35–2.71 Å, Y–As 10.8 per nm² at 2.87–3.04 Å, Y–Ga 4.9 per nm² at 3.01–3.09 Å, Y–In 2.0 per nm² at 3.42–3.54 Å", "structure": {"cell_A": [[0.0, 8.257, 0.0], [-12.386, -4.129, 0.0], [0.0, 0.0, 48.0]], "symbols": "Ga As As In In As As Ga Ga As As In In As As Ga Ga As As In In As As Ga Ga As As In In As As Ga Ga As As In In As As Ga Ga As As In In As As Ga Ga As As In In As As Ga Ga As As In In As As Ga Ga As As In In As As Ga Ga As As In In As As Ga Ga As As In In As As Ga Ga As As In In As As Ga Cu Cu Cu Y Cu Cu Cu Cu Cu Y Cu Cu Cu Cu Cu Y Cu Cu Cu Cu Cu Y Cu Cu Cu Cu Cu Y Cu Cu Cu Cu Cu Y Cu Cu Cu Cu Cu Y Cu Cu Cu Cu Cu Y Cu Cu Cu Cu Cu Y Cu Cu Cu Cu Cu Y Cu Cu Cu Cu Cu Y Cu Cu Cu Cu Cu Y Cu Cu Cu Cu Cu Y Cu Cu Cu Cu Cu Y Cu Cu Cu Cu Cu Y Cu Cu", "substrate_atoms": 96, "positions_from_the_learned_potential_A": [[-10.32, -2.07, 7.27], [-6.2, 4.36, 7.3], [-10.32, 3.89, 7.31], [-8.26, -0.0, 8.99], [-8.26, 4.12, 9.0], [-8.25, -2.07, 10.61], [-8.26, 2.06, 10.61], [-10.32, -2.06, 11.97], [-10.32, 2.06, 11.97], [-6.19, 4.13, 13.33], [-10.32, 4.13, 13.33], [-8.26, -0.0, 14.93], [-8.26, 4.13, 14.93], [-8.26, -2.06, 16.53], [-8.26, 2.06, 16.53], [-10.32, -2.06, 17.9], [-10.32, 2.06, 17.9], [-6.19, 4.13, 19.26], [-10.32, 4.13, 19.26], [-8.26, -0.0, 20.86], [-8.26, 4.13, 20.86], [-8.26, -2.06, 22.46], [-8.26, 2.06, 22.46], [-10.32, -2.06, 23.82], [-10.32, 2.06, 23.82], [-6.1, 4.11, 25.15], [-10.29, 4.14, 25.22], [-8.24, -0.07, 26.86], [-8.14, 4.05, 26.75], [-7.07, -2.19, 28.35], [-5.48, 2.07, 28.56], [-8.02, 2.01, 28.45], [-2.06, 6.19, 7.27], [-10.33, 0.23, 7.3], [-2.07, 3.89, 7.31], [-0.0, 8.25, 8.99], [-0.0, 4.12, 9.0], [-12.38, 2.06, 10.61], [-0.0, 2.06, 10.61], [-2.06, 6.19, 11.97], [-2.06, 2.06, 11.97], [-10.32, 0.0, 13.33], [-2.06, 4.13, 13.33], [0.0, 0.0, 14.93], [0.0, 4.13, 14.93], [0.0, 6.19, 16.53], [0.0, 2.06, 16.53], [-2.06, 6.19, 17.9], [-2.06, 2.06, 17.9], [-10.32, 0.0, 19.26], [-2.06, 4.13, 19.26], [0.0, 0.0, 20.86], [0.0, 4.13, 20.86], [0.0, 6.19, 22.46], [0.0, 2.06, 22.46], [-2.06, 6.19, 23.82], [-2.06, 2.06, 23.82], [-10.33, 0.01, 25.23], [-2.15, 4.12, 25.16], [-12.37, -4.12, 26.82], [-0.11, 4.03, 26.75], [-10.63, 2.34, 28.61], [-10.08, -1.7, 28.67], [-0.17, 2.02, 28.49], [-6.19, 2.06, 7.27], [-2.07, 0.23, 7.3], [-6.19, -0.24, 7.31], [-4.13, 4.12, 8.99], [-4.13, -0.01, 9.0], [-4.12, 2.06, 10.61], [-4.13, 6.19, 10.61], [-6.19, 2.06, 11.97], [-6.19, 6.19, 11.97], [-2.06, -0.0, 13.33], [-6.19, 0.0, 13.33], [-4.13, 4.13, 14.93], [-4.13, 0.0, 14.93], [-4.13, 2.06, 16.53], [-4.13, 6.19, 16.53], [-6.19, 2.06, 17.9], [-6.19, 6.19, 17.9], [-2.06, -0.0, 19.26], [-6.19, 0.0, 19.26], [-4.13, 4.13, 20.86], [-4.13, 0.0, 20.86], [-4.13, 2.06, 22.46], [-4.13, 6.19, 22.46], [-6.19, 2.06, 23.82], [-6.19, 6.19, 23.82], [-2.05, -0.0, 25.18], [-6.21, 0.0, 25.16], [-4.13, 4.17, 26.93], [-4.14, -0.02, 26.79], [-2.73, 2.05, 28.58], [-0.86, 6.09, 28.49], [-4.42, 6.29, 28.5], [-0.42, 2.14, 40.69], [-9.09, 0.07, 40.73], [-10.32, -1.99, 40.69], [-9.08, 4.2, 38.81], [-9.08, -1.28, 38.71], [-11.56, -2.7, 38.71], [-0.41, 2.13, 36.69], [-9.08, 0.07, 36.68], [-10.32, -1.99, 36.69], [-9.1, 4.2, 34.59], [-9.05, -1.29, 34.67], [-11.59, -2.69, 34.69], [-0.41, 2.16, 32.63], [-9.06, 0.11, 32.67], [-10.32, -1.99, 32.7], [-8.98, 4.37, 30.11], [-9.23, -1.13, 30.74], [-11.53, -2.64, 30.64], [-5.37, 2.14, 40.69], [-1.65, 4.2, 40.73], [-2.89, 2.14, 40.69], [-1.65, 0.07, 38.81], [-1.65, 2.85, 38.71], [-4.13, 1.43, 38.71], [-5.37, 2.13, 36.69], [-1.65, 4.2, 36.68], [-2.89, 2.14, 36.69], [-1.66, 0.07, 34.62], [-1.66, 2.85, 34.64], [-4.13, 1.44, 34.65], [-5.37, 2.1, 32.57], [-1.67, 4.18, 32.58], [-2.89, 2.1, 32.57], [-1.62, -0.01, 30.37], [-1.54, 2.81, 30.56], [-4.17, 1.21, 30.49], [-2.89, 6.26, 40.69], [-11.56, 4.2, 40.73], [-0.41, 6.26, 40.69], [-11.56, 0.07, 38.81], [-11.56, 2.85, 38.71], [-1.65, 5.55, 38.71], [-2.89, 6.26, 36.69], [-11.56, 4.2, 36.68], [-0.41, 6.26, 36.69], [-11.54, 0.07, 34.61], [-11.58, 2.84, 34.67], [-1.63, 5.54, 34.66], [-2.87, 6.25, 32.67], [-11.59, 4.23, 32.67], [-0.42, 6.27, 32.58], [-11.63, 0.22, 30.33], [-11.4, 3.05, 30.69], [-1.82, 5.49, 30.57], [-10.32, 2.14, 40.69], [-6.61, 4.2, 40.73], [-7.85, 2.14, 40.69], [-6.6, 0.07, 38.81], [-6.6, 2.85, 38.71], [-9.08, 1.43, 38.71], [-10.32, 2.13, 36.69], [-6.61, 4.2, 36.68], [-7.84, 2.14, 36.69], [-6.59, 0.07, 34.61], [-6.61, 2.85, 34.64], [-9.06, 1.45, 34.68], [-10.34, 2.13, 32.67], [-6.6, 4.18, 32.57], [-7.86, 2.16, 32.62], [-6.7, -0.05, 30.27], [-6.7, 2.79, 30.56], [-9.1, 1.52, 30.61], [-7.85, -1.99, 40.69], [-4.13, 0.07, 40.73], [-5.37, 6.26, 40.69], [-4.13, 4.2, 38.81], [-4.12, -1.28, 38.71], [-6.61, 5.55, 38.71], [-7.84, -1.99, 36.69], [-4.13, 0.07, 36.68], [-5.37, 6.26, 36.69], [-4.13, 4.2, 34.61], [-4.13, -1.28, 34.66], [-6.63, 5.54, 34.66], [-7.83, -1.98, 32.57], [-4.12, 0.06, 32.61], [-5.37, 6.24, 32.67], [-4.12, 3.99, 30.41], [-4.12, 6.87, 30.72], [-6.44, 5.48, 30.58]], "relaxed_positions_A": [[-10.32, -2.07, 7.27], [-6.2, 4.36, 7.3], [-10.32, 3.89, 7.31], [-8.26, -0.0, 8.99], [-8.26, 4.12, 9.0], [-8.25, -2.07, 10.61], [-8.26, 2.06, 10.61], [-10.32, -2.06, 11.97], [-10.32, 2.06, 11.97], [-6.19, 4.13, 13.33], [-10.32, 4.13, 13.33], [-8.26, 0.0, 14.93], [-8.26, 4.13, 14.93], [-8.26, -2.06, 16.53], [-8.26, 2.06, 16.53], [-10.32, -2.06, 17.9], [-10.32, 2.06, 17.9], [-6.19, 4.13, 19.26], [-10.32, 4.13, 19.26], [-8.26, 0.0, 20.86], [-8.26, 4.13, 20.86], [-8.26, -2.06, 22.46], [-8.26, 2.06, 22.46], [-10.32, -2.06, 23.82], [-10.32, 2.06, 23.82], [-6.12, 4.12, 25.17], [-10.3, 4.14, 25.22], [-8.25, -0.08, 26.88], [-8.17, 4.05, 26.77], [-7.07, -2.21, 28.38], [-5.47, 2.11, 28.55], [-8.01, 2.01, 28.45], [-2.06, 6.19, 7.27], [-10.33, 0.23, 7.3], [-2.07, 3.89, 7.31], [-0.0, 8.25, 8.99], [-0.0, 4.12, 9.0], [-12.38, 2.06, 10.61], [-0.0, 2.06, 10.61], [-2.06, 6.19, 11.97], [-2.06, 2.06, 11.97], [-10.32, 0.0, 13.33], [-2.06, 4.13, 13.33], [0.0, 0.0, 14.93], [0.0, 4.13, 14.93], [0.0, 6.19, 16.53], [0.0, 2.06, 16.53], [-2.06, 6.19, 17.9], [-2.06, 2.06, 17.9], [-10.32, 0.0, 19.26], [-2.06, 4.13, 19.26], [0.0, 0.0, 20.86], [0.0, 4.13, 20.86], [0.0, 6.19, 22.46], [0.0, 2.06, 22.46], [-2.06, 6.19, 23.82], [-2.06, 2.06, 23.82], [-10.33, 0.01, 25.23], [-2.16, 4.13, 25.16], [-12.39, -4.17, 26.83], [-0.1, 3.98, 26.74], [-10.61, 2.33, 28.59], [-10.04, -1.78, 28.62], [-0.17, 1.98, 28.46], [-6.19, 2.06, 7.27], [-2.07, 0.23, 7.3], [-6.19, -0.24, 7.31], [-4.13, 4.12, 8.99], [-4.13, -0.01, 9.0], [-4.12, 2.06, 10.61], [-4.13, 6.19, 10.61], [-6.19, 2.06, 11.97], [-6.19, 6.19, 11.97], [-2.06, 0.0, 13.33], [-6.19, 0.0, 13.33], [-4.13, 4.13, 14.93], [-4.13, 0.0, 14.93], [-4.13, 2.06, 16.53], [-4.13, 6.19, 16.53], [-6.19, 2.06, 17.9], [-6.19, 6.19, 17.9], [-2.06, 0.0, 19.26], [-6.19, 0.0, 19.26], [-4.13, 4.13, 20.86], [-4.13, 0.0, 20.86], [-4.13, 2.06, 22.46], [-4.13, 6.19, 22.46], [-6.19, 2.06, 23.82], [-6.19, 6.19, 23.82], [-2.06, 0.0, 25.17], [-6.22, 0.01, 25.16], [-4.13, 4.23, 26.95], [-4.14, 0.1, 26.79], [-2.72, 2.17, 28.55], [-0.85, 6.01, 28.48], [-4.46, 6.4, 28.48], [-0.42, 2.12, 40.76], [-9.09, 0.06, 40.79], [-10.32, -2.01, 40.76], [-9.08, 4.19, 38.87], [-9.08, -1.3, 38.77], [-11.56, -2.72, 38.77], [-0.41, 2.12, 36.75], [-9.09, 0.05, 36.75], [-10.32, -2.01, 36.75], [-9.09, 4.19, 34.64], [-9.07, -1.3, 34.71], [-11.57, -2.71, 34.72], [-0.4, 2.13, 32.67], [-9.07, 0.09, 32.66], [-10.32, -2.01, 32.69], [-9.05, 4.3, 30.2], [-9.13, -1.21, 30.71], [-11.59, -2.7, 30.64], [-5.37, 2.12, 40.76], [-1.66, 4.19, 40.79], [-2.89, 2.12, 40.76], [-1.65, 0.06, 38.87], [-1.65, 2.83, 38.77], [-4.13, 1.41, 38.77], [-5.37, 2.12, 36.75], [-1.65, 4.18, 36.75], [-2.89, 2.12, 36.75], [-1.66, 0.05, 34.63], [-1.67, 2.82, 34.69], [-4.12, 1.43, 34.69], [-5.36, 2.11, 32.6], [-1.65, 4.17, 32.62], [-2.89, 2.1, 32.59], [-1.65, -0.04, 30.2], [-1.55, 2.78, 30.59], [-4.13, 1.29, 30.51], [-2.89, 6.25, 40.76], [-11.56, 4.19, 40.79], [-0.42, 6.25, 40.76], [-11.56, 0.06, 38.87], [-11.56, 2.83, 38.77], [-1.65, 5.54, 38.77], [-2.89, 6.25, 36.75], [-11.56, 4.18, 36.75], [-0.41, 6.25, 36.75], [-11.55, 0.05, 34.64], [-11.57, 2.82, 34.71], [-1.63, 5.53, 34.71], [-2.87, 6.23, 32.7], [-11.58, 4.2, 32.67], [-0.41, 6.25, 32.63], [-11.56, 0.12, 30.3], [-11.51, 2.93, 30.68], [-1.73, 5.48, 30.63], [-10.33, 2.12, 40.76], [-6.61, 4.19, 40.79], [-7.85, 2.12, 40.76], [-6.61, 0.06, 38.87], [-6.6, 2.83, 38.77], [-9.09, 1.41, 38.77], [-10.32, 2.12, 36.75], [-6.61, 4.18, 36.75], [-7.85, 2.12, 36.75], [-6.59, 0.06, 34.65], [-6.6, 2.83, 34.69], [-9.07, 1.42, 34.71], [-10.33, 2.12, 32.67], [-6.59, 4.17, 32.61], [-7.85, 2.15, 32.65], [-6.64, -0.03, 30.25], [-6.68, 2.8, 30.58], [-9.07, 1.48, 30.61], [-7.85, -2.01, 40.76], [-4.13, 0.06, 40.79], [-5.37, 6.25, 40.76], [-4.13, 4.19, 38.87], [-4.13, -1.3, 38.77], [-6.61, 5.54, 38.77], [-7.85, -2.01, 36.75], [-4.13, 0.05, 36.75], [-5.37, 6.25, 36.75], [-4.13, 4.2, 34.64], [-4.13, -1.29, 34.7], [-6.62, 5.54, 34.71], [-7.83, -2.0, 32.63], [-4.12, 0.07, 32.63], [-5.38, 6.25, 32.7], [-4.12, 4.07, 30.36], [-4.11, 6.89, 30.74], [-6.52, 5.49, 30.63]], "largest_force_eV_per_A": 0.024}, "notes_on_the_results": {"known_limit": "Against measurements of liquid metals on crystals with a gap, this method's works of separation did worse than predicting no change. They are those of ideal, clean faces, and can be many times the measured ones, above all on diamond, SiC and nitrides. ", "warnings": ["InGaAs₂'s bare levels, and so the dipole, are those of its partly filled plane, and may be far from a real surface's. So may the line-up, where the crystals hardly bond.", "The joined cell has rearranged, moving an atom of As in InGaAs₂ by 3.3 Å, and another search could end elsewhere.", "The crystals have begun to react or mix, and the values include that. These atoms have lost at least half of their shortest bonds to their own crystal, and are bonded to the other: 1 Ga of InGaAs₂ (from As to Cu).", "Alone, the slab of InGaAs₂ has rearranged, moving an atom of Ga by 1.2 Å. Its bare levels are that slab's, and the work is measured against it."]}, "run_times": ["structure search with the learned potential PET-MAD and D3 (186 atoms): 762 s on 16 vCPUs (AMD EPYC).", "r²SCAN+rVV10 potentials and edges of a bulk crystal in our DFT code (4 atoms): 6 s on 16 vCPUs (AMD EPYC).", "HSE06 band edges of a bulk crystal in our DFT code (4 atoms): 7 s on 16 vCPUs (AMD EPYC).", "r²SCAN+rVV10 relaxation of a slab in our DFT code, 7 runs (90 to 186 atoms): 78 to 857 s each on 16 vCPUs (AMD EPYC, Intel Xeon).", "r²SCAN+rVV10 single point of a slab in our DFT code, 3 runs (186 atoms): 428 to 725 s each on 60 vCPUs (Intel Xeon).", "r²SCAN+rVV10 single point of a slab in our DFT code, 4 runs (90 to 96 atoms): 144 to 207 s each on 16 vCPUs (AMD EPYC)."]}